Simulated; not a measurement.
{"series": "O at the (11-21)[1-100] symmetric tilt boundary of hcp metals", "what_changes": "the host", "about": "These values are gathered from the members' own records, and the series may have further members that aren't given here. A pair of members is compared in the methods that have both. The methods disagree on it if two put it in opposite orders, each by more than any stated margin, and it's otherwise too close to tell if one is within that margin. Signs are counted likewise. A percentage is null where the mean size is within the margin. Agreement between methods doesn't show that they're right.", "quantities": [{"quantity": "segregation energy, in eV: the guest's lowest form at the boundary less its lowest in the bulk, so negative where it's bound", "methods_and_checks": ["r²SCAN relaxations, from a learned potential's search, with the other methods as single points on those structures, scaled to their own lattices. They're at 0 K, with one guest in a small periodic cell. In our tests on 14 cases in metals, twice the area moved the lowest segregation energy by 0.04 eV on average (6% of the mean size, and at most 0.20 eV), and the change in the work of separation by 0.05 eV on average (5% of the mean size, and at most 0.39 eV). Harder searches on other potentials found a form over 0.05 eV lower, in the bulk or at the boundary, in none of 40 random cases, and on the faces in 1 of 40. This sort missed its lab check, of segregation energies in metals. Differences between guests' enthalpies in one metal were off by 0.43 eV, or 139% of their measured size. The median of three of our higher-energy boundaries stood for a polycrystal. Ours is the lowest site's energy at 0 K, while a measurement is made hot, and averages over many sites."], "members": [{"member": "Ti", "r²SCAN": 0.02, "PBEsol": -0.03, "RPBE": -0.08}, {"member": "Ru", "r²SCAN": -0.6, "PBEsol": -0.64, "RPBE": -0.56}], "agreement": {"margin": 0.05, "all methods": {"on_each_member's_sign": {"agree": 1, "disagree": 0, "too_close_to_tell": 1}, "on_each_pair's_order": {"agree": 1, "disagree": 0}}, "PBEsol against r²SCAN": {"on_each_member's_sign": {"agree": 1, "disagree": 0, "too_close_to_tell": 1}, "on_each_pair's_order": {"agree": 1, "disagree": 0}, "mean_difference": -0.045, "mean_absolute_difference_as_percent_of_the_mean_size": 14.5, "mean_absolute_difference_in_changes_between_members_as_percent_of_their_mean_size": 1.6}, "RPBE against r²SCAN": {"on_each_member's_sign": {"agree": 1, "disagree": 0, "too_close_to_tell": 1}, "on_each_pair's_order": {"agree": 1, "disagree": 0}, "mean_difference": -0.03, "mean_absolute_difference_as_percent_of_the_mean_size": 22.6, "mean_absolute_difference_in_changes_between_members_as_percent_of_their_mean_size": 22.6}}}, {"quantity": "change in the ideal work of separation, in eV for each guest, when the boundary is parted into two free faces, with the guest in its lowest form on or just under either face", "methods_and_checks": ["r²SCAN relaxations, from a learned potential's search, with the other methods as single points on those structures, scaled to their own lattices. They're at 0 K, with one guest in a small periodic cell. In our tests on 14 cases in metals, twice the area moved the lowest segregation energy by 0.04 eV on average (6% of the mean size, and at most 0.20 eV), and the change in the work of separation by 0.05 eV on average (5% of the mean size, and at most 0.39 eV). Harder searches on other potentials found a form over 0.05 eV lower, in the bulk or at the boundary, in none of 40 random cases, and on the faces in 1 of 40. This sort passed its lab check, of the sign of a guest's effect on cohesion in metals. Most of those measurements are loose, and the size of the change is unchecked."], "members": [{"member": "Ti", "note": "In r²SCAN, PBEsol and RPBE, on the faces, the cell without the guest is magnetic, which may be an artefact.", "r²SCAN": -0.08, "PBEsol": 0.01, "RPBE": -0.28}, {"member": "Ru", "note": "In r²SCAN, on the faces, the cell without the guest is magnetic, which may be an artefact.", "r²SCAN": -3.68, "PBEsol": -3.88, "RPBE": -3.84}], "agreement": {"margin": 0.05, "all methods": {"on_each_member's_sign": {"agree": 1, "disagree": 0, "too_close_to_tell": 1}, "on_each_pair's_order": {"agree": 1, "disagree": 0}}, "PBEsol against r²SCAN": {"on_each_member's_sign": {"agree": 1, "disagree": 0, "too_close_to_tell": 1}, "on_each_pair's_order": {"agree": 1, "disagree": 0}, "mean_difference": -0.055, "mean_absolute_difference_as_percent_of_the_mean_size": 7.7, "mean_absolute_difference_in_changes_between_members_as_percent_of_their_mean_size": 8.1}, "RPBE against r²SCAN": {"on_each_member's_sign": {"agree": 2, "disagree": 0}, "on_each_pair's_order": {"agree": 1, "disagree": 0}, "mean_difference": -0.18, "mean_absolute_difference_as_percent_of_the_mean_size": 9.6, "mean_absolute_difference_in_changes_between_members_as_percent_of_their_mean_size": 1.1}}}]}